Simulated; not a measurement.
{"formula": "Sc6AuGa3", "space_group": "P2_1/m", "property": "orbital make-up of the electronic states", "method": {"name": "r²SCAN, with Löwdin's projections of the states", "program": "our DFT code", "known_error": "In our tests on 61 crystals, our DFT code and VASP agreed within 0.05 eV on a centre and 1 point on a share nine times in ten, but another choice of orbitals often changes a share by 10 to 60% of itself, and typically moves a centre by 0.1 eV, or by 0.3 for an early metal's d and 0.7 for a metal's p."}, "notes": ["Our DFT code projects the states on free atoms' orbitals, made orthogonal by Löwdin's method, and our own script averages over energy, so counts and shares are approximate.", "A shell's centre is the mean energy of the middle 80% of its filled states, over all its element's atoms, and its marks are the means around their 10% and 90% points. Its count includes its share of the bonds, so a formally empty shell has one too.", "Energies are from the Fermi level, and states are counted down to −12 eV, or −17 for Sc 3d, Ga 4s and Ga 4p. A shell may have gaps between its marks, so its centre is a mean and needn't be a level. Weight in a distant band can pull a mark far out, and the centre too.", "Densities of states are of both spins, and are converged to about 5%, except beside narrow peaks and in dips. Those at the Fermi level are averaged over about 0.1 eV, so beside a steep edge they take in its tail.", "The rest of the states lies in shells that aren't named, such as most elements' outer s, or in no orbital, as between the atoms. Most metals' empty p shells aren't projected on, so their neighbours' counts and shares take in part of that weight.", "The d shell of Sc is wide enough to take in part of the neighbours' states, so its weight in the filled states and at the Fermi level can be too high.", "These states are calculated without spin–orbit coupling, which would split Au 5d."], "caution": "The crystal's structure or ground state is in some doubt; see the notes after the results.", "structure": {"cell": {"a": 8.877, "b": 4.681, "c": 10.265, "beta": 108.12}, "sites": [["Sc", "2e", 0.0371, 0.25, 0.4051], ["Sc", "2e", 0.2397, 0.25, 0.0031], ["Sc", "2e", 0.3756, 0.25, 0.3373], ["Sc", "2e", 0.3857, 0.25, 0.6288], ["Sc", "2e", 0.6339, 0.25, 0.1642], ["Sc", "2e", 0.8616, 0.25, 0.8054], ["Au", "2e", 0.5968, 0.25, 0.8782], ["Ga", "2e", 0.1303, 0.25, 0.7163], ["Ga", "2e", 0.7122, 0.25, 0.5152], ["Ga", "2e", 0.9574, 0.25, 0.1081]], "relaxed_in": "r²SCAN", "starting_structure": "a guess, made by putting other elements into a known structure and scaling its cell"}, "values": {"filled_shells": {"Sc 3d": {"electrons_per_atom": 1.9, "centre_eV": -1.6, "lower_mark_eV": -5.2, "upper_mark_eV": -0.2}, "Au 5d": {"electrons_per_atom": 9.5, "centre_eV": -5.37, "lower_mark_eV": -5.6, "upper_mark_eV": -5.0}, "Ga 4s": {"electrons_per_atom": 1.3, "centre_eV": -6.46, "lower_mark_eV": -8.0, "upper_mark_eV": -3.7}, "Ga 4p": {"electrons_per_atom": 2.6, "centre_eV": -2.14, "lower_mark_eV": -5.0, "upper_mark_eV": -0.7}}, "states_at_the_fermi_level_per_eV_per_atom": 0.6, "mean_states_per_eV_per_atom_in_ranges_from_the_fermi_level": {"−1.5 to 0 eV": 0.69, "−0.3 to 0 eV": 0.64, "0 to 0.3 eV": 0.6, "0 to 1.5 eV": 0.98}, "shares_at_the_fermi_level_percent": {"Sc 3d": 77, "Ga 4p": 11, "Au 5d": 1, "Ga 4s": 1, "the rest": 10}, "states_at_the_fermi_level_per_eV_per_atom_of_its_element": {"Sc 3d": 0.77, "Au 5d": 0.071, "Ga 4s": 0.017, "Ga 4p": 0.22}}, "ground_state": {"method": "r²SCAN", "program": "our DFT code", "energy_above_hull_meV_per_atom": 95, "magnetic_order": "antiferromagnetic", "kind_of_order_is_decided_in_this_method": false}, "notes_on_the_results": {"notes": ["Within 1.5 eV of the Fermi level the density of states, per eV and atom and averaged over about 0.1 eV, is highest (1.23) at +0.90 eV. Within 1.5 eV of the Fermi level it is lowest (0.57) at +0.10 eV.", "The remaining notes are on the crystal's structure and ground state.", "The crystal's relaxation moved far from the starting structure.", "The magnetic order is undecided, since the lowest states are too close to rank with confidence. DFT often gives a metal weak moments that the real one lacks, so this one's may not be real."]}, "run_times": {"this_property": ["Our DFT code, r²SCAN single point with density of states (40 atoms, 96 k-points, 448-point k-mesh for the density of states, spin-polarised): 24 min on 16 vCPUs (Intel Xeon)."]}}